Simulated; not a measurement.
{"formula": "RbAgAu2S2", "space_group": "C2/m", "property": "orbital make-up of the electronic states", "method": {"name": "r²SCAN+rVV10, with Löwdin's projections of the states", "program": "our DFT code", "known_error": "In our tests on 61 crystals, our DFT code and VASP agreed within 0.05 eV on a centre and 1 point on a share nine times in ten, but another choice of orbitals often changes a share by 10 to 60% of itself, and typically moves a centre by 0.1 eV, or by 0.3 for an early metal's d and 0.7 for a metal's p."}, "notes": ["Our DFT code projects the states on free atoms' orbitals, made orthogonal by Löwdin's method, and our own script averages over energy, so counts and shares are approximate.", "A shell's centre is the mean energy of the middle 80% of its filled states, over all its element's atoms, and its marks are the means around their 10% and 90% points. Its count includes its share of the bonds, so a formally empty shell has one too.", "Energies are from the valence-band top, and states are counted down to −12 eV, or −17 for Rb 4p and S 3p. A shell may have gaps between its marks, so its centre is a mean and needn't be a level. Weight in a distant band can pull a mark far out, and the centre too.", "The shares of the highest filled and the lowest empty state are means over any states that are degenerate with them. Those within 0.3 eV can differ, since a flatter band nearby can outweigh that state.", "These states are calculated without spin–orbit coupling, which would split Au 5d and Rb 4p.", "The remaining notes are on the crystal's structure and ground state.", "r²SCAN+rVV10 puts Cu's and Ag's filled d levels too high, so such a compound's gap is typically 0.6 to 1.1 eV too narrow, and can close.", "With spin–orbit coupling a gap in r²SCAN+rVV10 is usually too narrow, so it needn't be nearer the real one than the gap without."], "caution": "Some of these results are doubtful; see the notes after them.", "structure": {"cell": {"a": 9.888, "b": 6.291, "c": 5.092, "beta": 93.63}, "sites": [["Rb", "2a", 0, 0, 0], ["Ag", "2d", 0, 0.5, 0.5], ["Au", "4f", 0.25, 0.25, 0.5], ["S", "4i", 0.3256, 0, 0.8134]], "relaxed_in": "r²SCAN+rVV10", "starting_structure": "a guess, made by putting other elements into another crystal's structure, and relaxing or resizing it with learned potentials"}, "values": {"filled_shells": {"Rb 4p": {"electrons_per_atom": 6.0, "centre_eV": -11.38, "lower_mark_eV": -11.5, "upper_mark_eV": -11.3}, "Ag 4d": {"electrons_per_atom": 9.8, "centre_eV": -4.13, "lower_mark_eV": -5.5, "upper_mark_eV": -2.7}, "Au 5d": {"electrons_per_atom": 9.6, "centre_eV": -3.9, "lower_mark_eV": -5.8, "upper_mark_eV": -2.2}, "S 3p": {"electrons_per_atom": 4.8, "centre_eV": -3.5, "lower_mark_eV": -6.3, "upper_mark_eV": -1.2}}, "shares_within_0.3_eV_of_the_valence_band_top_percent": {"S 3p": 51, "Au 5d": 23, "Ag 4d": 14, "the rest": 12}, "shares_within_0.3_eV_of_the_conduction_band_bottom_percent": {"S 3p": 7, "Au 5d": 2, "Ag 4d": 1, "the rest": 90}, "shares_of_the_highest_filled_state_percent": {"S 3p": 54, "Au 5d": 22, "Ag 4d": 15, "the rest": 9}, "shares_of_the_lowest_empty_state_percent": {"S 3p": 2, "Ag 4d": 1, "the rest": 97}}, "ground_state": {"method": "r²SCAN+rVV10", "program": "our DFT code", "energy_above_hull_meV_per_atom": 5, "magnetic_order": "none"}, "notes_on_the_results": {"notes": ["The highest energy at which Rb 4p holds most of the states is −11.25 eV, and the next band begins 4.30 eV above that.", "The rest of the states lies in shells that aren't named, such as most elements' outer s, or in no orbital, as between the atoms. At the conduction-band bottom it is so large that the named shells are a poor description. Most metals' empty p shells aren't projected on, so their neighbours' counts and shares take in part of that weight."]}, "run_times": {"this_property": ["Our DFT code, r²SCAN+rVV10 single point with density of states (6 atoms, 5×5×5 k-mesh, 11×11×11 k-mesh for the density of states): 14 s on 16 vCPUs (AMD EPYC)."]}}